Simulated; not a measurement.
{"material": "Pna2₁ CdP₂(100) on Pmc2₁ InGaN₂(010) [wurtzite (10-10)]", "family": "junctions of semiconductors and insulators", "design": {"substrate": "InGaN2", "film": "CdP2", "fit": 1}, "method": "One abrupt interface between two stoichiometric slabs in vacuum, at 0 K, with the film strained to the substrate. Indices are on the axes of each space group's standard setting. Each crystal was relaxed beforehand in r²SCAN+rVV10 in VASP. The learned potential PET-MAD ranked its faces and endings, and with D3 chose the arrangement, and but for magnetic metals and some other magnets set the film's thinning and inner displacements and each slab's far face, which DFT holds as they are. r²SCAN+rVV10 in our DFT code (PAW, 480 eV, dipole correction) relaxed up to 6 Å on each side of the interface, and the same atoms of each slab alone, for up to three pairs of endings. The values are those of the pair with the highest work of separation less the cost of its two cuts, which is the potential's less what the bare slabs gain in DFT. Band edges are those of the unstrained bulk crystals in HSE06, plus any spin–orbit shift from r²SCAN in VASP, lined up by the atoms' potentials in each slab's middle, and followed to the interface along any field there.", "check_against_measurements": {"summary": "The valence offsets were compared with published measurements on 103 pairs, whatever face was measured, and the conduction offsets on 40, many of them derived from measured gaps. They were 0.91 and 0.93 eV off (root mean square). Half of the valence offsets were within 0.38 eV, but 19 missed by over 1 eV, and the worst by 3.9 eV. Sorted afterwards, those with a face that is said to be made neutral by a partly filled plane, or with a warning of a field, did no better than predicting no change, and those with a gap of over 6 eV were about 1.2 eV off. The work and the dipole are unchecked. About a fifth of the library was added after this comparison: most of its magnets, ordered alloys and semimetals, every crystal of over 24 atoms, and those with Pr, Nd or a noble gas.", "properties": {"valence offset": {"bar": "missed, with a mean error in a change of 0.92 eV, against a bar of 0.35 and 1.76 for predicting no change", "least_change_taken_as_resolved": "0.95 eV"}, "conduction offset": {"bar": "missed, with a mean error in a change of 0.70 eV, against a bar of 0.35 and 1.42 for predicting no change", "least_change_taken_as_resolved": "0.95 eV"}}}, "warnings": ["Under this face, InGaN₂'s ordered cell has planes with unlike shares of In and Ga, where a random alloy's are alike. So its bare levels and the values belong to this ordering and ending, and needn't be the alloy's.", "InGaN₂ is a small ordered cell, which stands for a crystal whose mixed atoms are usually disordered. Its gap and band edges may differ from a random one's by a few tenths of an eV.", "Nothing tests how far the two crystals would react in time, or whether this interface could be grown. Other faces, endings or oxygen contents can give very different values."], "substrate": {"formula": "InGaN2", "space_group": "Pmc2_1", "lattice_lengths_A": [3.341, 5.848, 5.45], "face": "(010)", "cells_in_the_ending": 1, "outer_planes_before_relaxing": "InN, GaN at 1.0 Å, GaN at 2.8 Å", "on_the_relaxed_bare_face": "each element's outermost atom lies at a depth of 0.0 Å for N, 0.2 Å for In and 0.8 Å for Ga", "hse06_gap_eV": 1.59, "r2scan_rvv10_gap_without_spin_orbit_coupling_eV": 0.82, "spin_orbit_coupling_included": true, "bare_ionisation_energy_eV": 5.82, "bare_electron_affinity_eV": 4.23}, "film": {"formula": "CdP2", "space_group": "Pna2_1", "lattice_lengths_A": [9.919, 5.402, 5.17], "face": "(100)", "cells_in_the_ending": 1, "outer_planes_before_relaxing": "Cd, P at 0.3 Å, P₂ at 1.5 Å, P at 2.7 Å", "on_the_relaxed_bare_face": "each element's outermost atom lies at a depth of 0.0 Å for P and 0.3 Å for Cd", "note": "The lattice lengths are the unstrained crystal's, and the bare levels the strained film's.", "hse06_gap_eV": 2.12, "r2scan_rvv10_gap_without_spin_orbit_coupling_eV": 1.6, "spin_orbit_coupling_included": true, "bare_ionisation_energy_eV": 5.06, "bare_electron_affinity_eV": 2.94}, "fit": "2 cells of CdP₂(100) on 3 of InGaN₂(010), with [010] along [001], in 54.6 Å² and 144 atoms; the film is strained by +0.9% and −3.1% in the plane and +0.9% along its normal", "values": {"valence_offset_eV": 0.43, "conduction_offset_eV": 0.95, "work_of_separation_J_per_m2": 1.58, "shortest_distance_across_A": 2.2, "interface_dipole_eV": -0.34, "alignment": "staggered (type II), with the lower conduction edge in InGaN₂ and the higher valence edge in CdP₂"}, "standard_errors": {}, "definitions": {"valence_offset_eV": "The film's valence edge less the substrate's.", "conduction_offset_eV": "The film's conduction edge less the substrate's.", "work_of_separation_J_per_m2": "The energy to part the interface into two relaxed slabs, with the film still strained.", "shortest_distance_across_A": "The shortest distance between an atom of the substrate and one of the film.", "interface_dipole_eV": "How far joining raises the film's levels against the substrate's, from where a common vacuum level puts them."}, "search": ["the learned potential PET-MAD, with D3's dispersion, relaxed 32 placings of 2 pairs of endings, and has a work of separation of 1.60 J/m² for this one", "InGaN₂ ends, before relaxing and in one cell of its face, in InN, GaN at 1.0 Å, GaN at 2.8 Å", "CdP₂ ends, before relaxing and in one cell of its face, in Cd, P at 0.3 Å, P₂ at 1.5 Å, P at 2.7 Å", "InGaN₂'s indices are on its ordered cell's axes, and its (010) is the (10-10) face of its parent wurtzite"], "other_endings": ["in the same DFT with InGaN₂ ending in GaN, InN at 1.0 Å, which ranks 0.22 J/m² behind: valence offset +1.05 eV, conduction offset +1.57 eV, dipole −0.46 eV and work of separation 1.40 J/m², with a bare ionisation energy of 6.56 eV for InGaN₂ and Cd–N nearest across (its joined cell's furthest atom, of Ga, moved 0.38 Å)"], "bonding": "shortest distance across 2.20 Å (Cd–N, the film's atom first); contacts within 1.17 times their covalent radii and 0.7 Å of both atoms' shortest: Cd–N 3.7 per nm² at 2.20–2.26 Å, P–In 1.8 per nm² at 2.56 Å", "structure": {"cell_A": [[0.0, 5.45, 0.0], [-10.023, 0.0, 0.0], [0.0, 0.0, 56.0]], "symbols": "In N Ga N N Ga N In In N Ga N N Ga N In In N Ga N N Ga N In In N Ga N N Ga N In In N Ga N N Ga N In In N Ga N N Ga N In In N Ga N N Ga N In In N Ga N N Ga N In In N Ga N N Ga N In In N Ga N N Ga N In In N Ga N N Ga N In In N Ga N N Ga N In Cd P P P P Cd Cd P P P P Cd Cd P P P P Cd Cd P P P P Cd Cd P P P P Cd Cd P P P P Cd Cd P P P P Cd Cd P P P P Cd", "substrate_atoms": 96, "positions_from_the_learned_potential_A": [[-6.68, 5.25, 7.65], [-6.68, 3.22, 7.42], [-5.01, 2.71, 8.26], [-5.01, 0.78, 8.46], [-5.01, 3.5, 10.11], [-5.01, 5.43, 10.28], [-6.68, 0.57, 11.14], [-6.68, 2.74, 11.18], [-6.68, 5.45, 13.22], [-6.68, 3.28, 13.28], [-5.01, 2.72, 14.19], [-5.01, 0.77, 14.29], [-5.01, 3.5, 15.97], [-5.01, 5.44, 16.07], [-6.68, 0.55, 16.98], [-6.68, 2.72, 17.04], [-6.68, 5.45, 19.07], [-6.68, 3.28, 19.13], [-5.01, 2.72, 20.04], [-5.01, 0.77, 20.14], [-5.01, 3.5, 21.82], [-5.01, 5.44, 21.92], [-6.68, 0.55, 22.83], [-6.68, 2.72, 22.89], [-6.68, 0.01, 24.9], [-6.67, 3.29, 24.99], [-5.0, 2.71, 25.89], [-5.01, 0.77, 25.95], [-4.99, 3.5, 27.69], [-5.06, 0.0, 27.74], [-6.66, 0.55, 28.66], [-6.68, 2.66, 28.74], [-3.34, 5.25, 7.65], [-3.34, 3.22, 7.42], [-1.67, 2.71, 8.26], [-1.67, 0.78, 8.46], [-1.67, 3.5, 10.11], [-1.67, 5.43, 10.28], [-3.34, 0.57, 11.14], [-3.34, 2.74, 11.18], [-3.34, 5.45, 13.22], [-3.34, 3.28, 13.28], [-1.67, 2.72, 14.19], [-1.67, 0.77, 14.29], [-1.67, 3.5, 15.97], [-1.67, 5.44, 16.07], [-3.34, 0.55, 16.98], [-3.34, 2.72, 17.04], [-3.34, 5.45, 19.07], [-3.34, 3.28, 19.13], [-1.67, 2.72, 20.04], [-1.67, 0.77, 20.14], [-1.67, 3.5, 21.82], [-1.67, 5.44, 21.92], [-3.34, 0.55, 22.83], [-3.34, 2.72, 22.89], [-3.34, 0.0, 24.9], [-3.35, 3.28, 24.97], [-1.69, 2.72, 25.83], [-1.68, 0.78, 26.01], [-1.7, 3.53, 27.6], [-1.71, 0.0, 27.81], [-3.4, 0.54, 28.7], [-3.3, 2.67, 28.7], [-0.0, 5.25, 7.65], [-10.02, 3.22, 7.42], [-8.35, 2.71, 8.26], [-8.35, 0.78, 8.46], [-8.35, 3.5, 10.11], [-8.35, 5.43, 10.28], [-10.02, 0.57, 11.14], [-10.02, 2.74, 11.18], [0.0, 5.45, 13.22], [0.0, 3.28, 13.28], [-8.35, 2.72, 14.19], [-8.35, 0.77, 14.29], [-8.35, 3.5, 15.97], [-8.35, 5.44, 16.07], [0.0, 0.55, 16.98], [0.0, 2.72, 17.04], [0.0, 5.45, 19.07], [0.0, 3.28, 19.13], [-8.35, 2.72, 20.04], [-8.35, 0.77, 20.14], [-8.35, 3.5, 21.82], [-8.35, 5.44, 21.92], [0.0, 0.55, 22.83], [0.0, 2.72, 22.89], [-0.01, 0.01, 24.92], [-10.02, 3.28, 24.98], [-8.33, 2.72, 25.86], [-8.36, 0.78, 25.97], [-8.32, 3.52, 27.66], [-8.28, 0.02, 27.77], [-10.01, 0.56, 28.62], [-0.01, 2.66, 28.51], [-2.28, 2.56, 48.29], [-3.97, 0.69, 48.58], [-2.87, 4.78, 47.3], [-0.24, 1.69, 47.07], [-1.31, 0.17, 45.99], [-9.6, 3.77, 45.65], [-2.08, 1.03, 43.75], [-3.81, 2.91, 43.41], [-2.84, 4.47, 42.29], [-0.33, 1.99, 42.13], [-1.31, 3.54, 41.01], [-9.6, 5.42, 40.67], [-2.08, 2.69, 38.75], [-3.81, 0.82, 38.41], [-2.83, 4.71, 37.28], [-0.33, 1.74, 37.13], [-1.31, 0.18, 36.01], [-9.6, 3.75, 35.66], [-2.09, 1.05, 33.81], [-3.81, 2.91, 33.45], [-2.77, 4.45, 32.38], [-0.35, 1.94, 32.18], [-1.46, 3.37, 30.99], [-9.72, 5.38, 30.7], [-7.29, 2.56, 48.29], [-8.99, 0.69, 48.58], [-7.88, 4.78, 47.3], [-5.25, 1.69, 47.07], [-6.32, 0.17, 45.99], [-4.59, 3.77, 45.65], [-7.09, 1.03, 43.75], [-8.82, 2.91, 43.41], [-7.85, 4.47, 42.29], [-5.34, 1.99, 42.13], [-6.32, 3.54, 41.01], [-4.59, 5.42, 40.67], [-7.09, 2.69, 38.75], [-8.82, 0.82, 38.41], [-7.85, 4.71, 37.28], [-5.34, 1.74, 37.13], [-6.32, 0.18, 36.01], [-4.59, 3.75, 35.66], [-7.1, 1.03, 33.72], [-8.83, 2.93, 33.39], [-7.87, 4.49, 32.23], [-5.32, 2.02, 32.14], [-6.2, 3.66, 31.05], [-4.38, 0.1, 30.68]], "relaxed_positions_A": [[-6.68, 5.25, 7.65], [-6.68, 3.22, 7.42], [-5.01, 2.71, 8.26], [-5.01, 0.78, 8.46], [-5.01, 3.5, 10.11], [-5.01, 5.43, 10.28], [-6.68, 0.57, 11.14], [-6.68, 2.74, 11.18], [-6.68, 5.45, 13.22], [-6.68, 3.28, 13.28], [-5.01, 2.72, 14.19], [-5.01, 0.77, 14.29], [-5.01, 3.5, 15.97], [-5.01, 5.44, 16.07], [-6.68, 0.55, 16.98], [-6.68, 2.72, 17.04], [-6.68, 5.45, 19.07], [-6.68, 3.28, 19.13], [-5.01, 2.72, 20.04], [-5.01, 0.77, 20.14], [-5.01, 3.5, 21.82], [-5.01, 5.44, 21.92], [-6.68, 0.55, 22.83], [-6.68, 2.72, 22.89], [-6.68, 0.0, 24.91], [-6.67, 3.28, 24.99], [-5.0, 2.71, 25.9], [-5.0, 0.77, 25.95], [-4.98, 3.48, 27.69], [-5.06, -0.01, 27.74], [-6.66, 0.55, 28.64], [-6.67, 2.65, 28.74], [-3.34, 5.25, 7.65], [-3.34, 3.22, 7.42], [-1.67, 2.71, 8.26], [-1.67, 0.78, 8.46], [-1.67, 3.5, 10.11], [-1.67, 5.43, 10.28], [-3.34, 0.57, 11.14], [-3.34, 2.74, 11.18], [-3.34, 5.45, 13.22], [-3.34, 3.28, 13.28], [-1.67, 2.72, 14.19], [-1.67, 0.77, 14.29], [-1.67, 3.5, 15.97], [-1.67, 5.44, 16.07], [-3.34, 0.55, 16.98], [-3.34, 2.72, 17.04], [-3.34, 5.45, 19.07], [-3.34, 3.28, 19.13], [-1.67, 2.72, 20.04], [-1.67, 0.77, 20.14], [-1.67, 3.5, 21.82], [-1.67, 5.44, 21.92], [-3.34, 0.55, 22.83], [-3.34, 2.72, 22.89], [-3.33, -0.0, 24.91], [-3.35, 3.28, 24.97], [-1.68, 2.72, 25.84], [-1.68, 0.78, 26.01], [-1.69, 3.52, 27.61], [-1.7, 0.0, 27.81], [-3.39, 0.54, 28.69], [-3.29, 2.67, 28.72], [-0.0, 5.25, 7.65], [-10.02, 3.22, 7.42], [-8.35, 2.71, 8.26], [-8.35, 0.78, 8.46], [-8.35, 3.5, 10.11], [-8.35, 5.43, 10.28], [-10.02, 0.57, 11.14], [-10.02, 2.74, 11.18], [0.0, 5.45, 13.22], [0.0, 3.28, 13.28], [-8.35, 2.72, 14.19], [-8.35, 0.77, 14.29], [-8.35, 3.5, 15.97], [-8.35, 5.44, 16.07], [0.0, 0.55, 16.98], [0.0, 2.72, 17.04], [0.0, 5.45, 19.07], [0.0, 3.28, 19.13], [-8.35, 2.72, 20.04], [-8.35, 0.77, 20.14], [-8.35, 3.5, 21.82], [-8.35, 5.44, 21.92], [0.0, 0.55, 22.83], [0.0, 2.72, 22.89], [-0.01, 0.01, 24.93], [-10.02, 3.28, 24.98], [-8.33, 2.71, 25.87], [-8.35, 0.78, 25.96], [-8.33, 3.51, 27.67], [-8.28, 0.02, 27.77], [-10.0, 0.56, 28.61], [-0.01, 2.67, 28.56], [-2.28, 2.58, 48.32], [-3.98, 0.7, 48.61], [-2.88, 4.79, 47.33], [-0.25, 1.71, 47.11], [-1.32, 0.18, 46.02], [-9.61, 3.78, 45.68], [-2.09, 1.04, 43.79], [-3.82, 2.92, 43.44], [-2.85, 4.48, 42.32], [-0.34, 2.0, 42.17], [-1.32, 3.56, 41.04], [-9.61, 5.43, 40.7], [-2.09, 2.7, 38.79], [-3.82, 0.83, 38.44], [-2.84, 4.72, 37.32], [-0.34, 1.75, 37.16], [-1.32, 0.2, 36.04], [-9.61, 3.76, 35.7], [-2.09, 1.07, 33.83], [-3.82, 2.92, 33.46], [-2.77, 4.47, 32.4], [-0.35, 1.93, 32.18], [-1.49, 3.36, 31.0], [-9.72, 5.36, 30.69], [-7.3, 2.58, 48.32], [-8.99, 0.7, 48.61], [-7.89, 4.79, 47.33], [-5.26, 1.71, 47.11], [-6.33, 0.18, 46.02], [-4.6, 3.78, 45.68], [-7.1, 1.04, 43.79], [-8.83, 2.92, 43.44], [-7.86, 4.48, 42.32], [-5.35, 2.0, 42.17], [-6.33, 3.56, 41.04], [-4.6, 5.43, 40.7], [-7.1, 2.7, 38.79], [-8.83, 0.83, 38.44], [-7.86, 4.72, 37.32], [-5.35, 1.75, 37.16], [-6.33, 0.2, 36.04], [-4.6, 3.76, 35.7], [-7.11, 1.04, 33.75], [-8.84, 2.94, 33.39], [-7.87, 4.5, 32.24], [-5.33, 2.03, 32.15], [-6.21, 3.66, 31.05], [-4.38, 0.1, 30.68]], "largest_force_eV_per_A": 0.052}, "run_times": ["structure search with the learned potential PET-MAD and D3 (144 atoms): 252 s on 16 vCPUs (AMD EPYC).", "r²SCAN+rVV10 potentials and edges of a bulk crystal in our DFT code, 2 runs (8 to 12 atoms): 4 to 7 s each on 16 vCPUs (AMD EPYC).", "HSE06 band edges of a bulk crystal in our DFT code, 2 runs (8 to 12 atoms): 13 to 22 s each on 16 vCPUs (AMD EPYC).", "r²SCAN+rVV10 relaxation of a slab in our DFT code, 5 runs (48 to 144 atoms): 67 to 405 s each on 16 vCPUs (AMD EPYC, Intel Xeon).", "r²SCAN+rVV10 single point of a slab in our DFT code, 5 runs (48 to 144 atoms): 16 to 167 s each on 16 vCPUs (AMD EPYC, Intel Xeon)."]}